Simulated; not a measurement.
{"material": "C2/c Y₂SiO₅(10-1) on F-43m BeS(111)B", "family": "junctions of semiconductors and insulators", "design": {"substrate": "BeS", "film": "Y2SiO5", "fit": 1}, "method": "One abrupt interface between two stoichiometric slabs in vacuum, at 0 K, with the film strained to the substrate. Indices are on the axes of each space group's standard setting. Each crystal was relaxed beforehand in r²SCAN+rVV10 in VASP. The learned potential PET-MAD ranked its faces and endings, and with D3 chose the arrangement, and but for magnetic metals and some other magnets set the film's thinning and inner displacements and each slab's far face, which DFT holds as they are. r²SCAN+rVV10 in our DFT code (PAW, 480 eV, dipole correction) relaxed up to 6 Å on each side of the interface, and the same atoms of each slab alone, for up to three pairs of endings. The values are those of the pair with the highest work of separation less the cost of its two cuts, which is the potential's less what the bare slabs gain in DFT. Band edges are those of the unstrained bulk crystals in HSE06, plus any spin–orbit shift from r²SCAN in VASP, lined up by the atoms' potentials in each slab's middle, and followed to the interface along any field there.", "check_against_measurements": {"summary": "The valence offsets were compared with published measurements on 103 pairs, whatever face was measured, and the conduction offsets on 40, many of them derived from measured gaps. They were 0.91 and 0.93 eV off (root mean square). Half of the valence offsets were within 0.38 eV, but 19 missed by over 1 eV, and the worst by 3.9 eV. Sorted afterwards, those with a face that is said to be made neutral by a partly filled plane, or with a warning of a field, did no better than predicting no change, and those with a gap of over 6 eV were about 1.2 eV off. The work and the dipole are unchecked. About a fifth of the library was added after this comparison: most of its magnets, ordered alloys and semimetals, every crystal of over 24 atoms, and those with Pr, Nd or a noble gas.", "properties": {"valence offset": {"bar": "missed, with a mean error in a change of 0.92 eV, against a bar of 0.35 and 1.76 for predicting no change", "least_change_taken_as_resolved": "0.95 eV"}, "conduction offset": {"bar": "missed, with a mean error in a change of 0.70 eV, against a bar of 0.35 and 1.42 for predicting no change", "least_change_taken_as_resolved": "0.95 eV"}}}, "known_limit": "Our DFT code often warns that a k-mesh, which is shifted off Γ, lacks the crystal's symmetry. For 107 bulk crystals with that warning, the HSE06 gaps were within 0.1 eV of VASP's. Its effect on the slabs is untested.", "warnings": ["Only those faces of Y₂SiO₅ that have small cells were tried, so it may have one of lower energy.", "Nothing tests how far the two crystals would react in time, or whether this interface could be grown. Other faces, endings or oxygen contents can give very different values."], "caution": "Some of these results are doubtful; see the notes after them.", "substrate": {"formula": "BeS", "space_group": "F-43m", "lattice_lengths_A": [4.865, 4.865, 4.865], "face": "(111)B", "cells_in_the_ending": 4, "outer_planes_before_relaxing": "Be, S₄ at 2.1 Å, Be₄ at 2.8 Å", "on_the_relaxed_bare_face": "each element's outermost atom lies at a depth of 0.0 Å for Be and 0.4 Å for S", "hse06_gap_eV": 4.08, "r2scan_rvv10_gap_without_spin_orbit_coupling_eV": 3.53, "spin_orbit_coupling_included": false, "bare_ionisation_energy_eV": 6.96, "bare_electron_affinity_eV": 2.88}, "film": {"formula": "Y2SiO5", "space_group": "C2/c", "lattice_lengths_A": [14.412, 6.704, 10.377], "face": "(10-1)", "cells_in_the_ending": 1, "outer_planes_before_relaxing": "O₂, Y₂O₂ at 0.4 Å, Si₂O₂ at 1.2 Å, Y₂O₂ at 1.8 Å", "on_the_relaxed_bare_face": "each element's outermost atom lies at a depth of 0.0 Å for O, 0.6 Å for Y and 1.0 Å for Si", "note": "The lattice lengths are the unstrained crystal's, and the bare levels the strained film's.", "hse06_gap_eV": 6.56, "r2scan_rvv10_gap_without_spin_orbit_coupling_eV": 5.42, "spin_orbit_coupling_included": true, "bare_ionisation_energy_eV": 7.13, "bare_electron_affinity_eV": 0.57}, "fit": "1 cell of Y₂SiO₅(10-1) on 8 of BeS(111)B, with [010] along [10-1], in 82.0 Å² and 256 atoms; the film is strained by +2.6% and −4.6% in the plane and +1.2% along its normal", "values": {"valence_offset_eV": -3.03, "conduction_offset_eV": -0.55, "work_of_separation_J_per_m2": 1.75, "shortest_distance_across_A": 1.55, "interface_dipole_eV": -2.86, "alignment": "staggered (type II), with the lower conduction edge in Y₂SiO₅ and the higher valence edge in BeS"}, "standard_errors": {}, "definitions": {"valence_offset_eV": "The film's valence edge less the substrate's.", "conduction_offset_eV": "The film's conduction edge less the substrate's.", "work_of_separation_J_per_m2": "The energy to part the interface into two relaxed slabs, with the film still strained.", "shortest_distance_across_A": "The shortest distance between an atom of the substrate and one of the film.", "interface_dipole_eV": "How far joining raises the film's levels against the substrate's, from where a common vacuum level puts them."}, "search": ["the learned potential PET-MAD, with D3's dispersion, relaxed 64 placings of 4 pairs of endings, and has a work of separation of 1.79 J/m² for this one", "BeS(111)B is made neutral by a partly filled outer plane, and ends, before relaxing and in 4 cells of its face, in Be, S₄ at 2.1 Å, Be₄ at 2.8 Å", "Y₂SiO₅ ends, before relaxing and in one cell of its face, in O₂, Y₂O₂ at 0.4 Å, Si₂O₂ at 1.2 Å, Y₂O₂ at 1.8 Å"], "other_endings": ["in the same DFT with Y₂SiO₅ ending in O₄, Y₂ at 0.4 Å, Si₂O₂ at 1.0 Å, Y₂O₂ at 1.7 Å, which ranks 0.32 J/m² behind: valence offset −2.04 eV, conduction offset +0.44 eV, dipole −0.60 eV and work of separation 1.24 J/m², with a bare ionisation energy of 8.41 eV for Y₂SiO₅ and O–Be nearest across (its joined cell's furthest atom, of Be, moved 2.09 Å; less sure, for a rearranged joined cell and a rearranged bare slab)", "in the same DFT with BeS ending in S₃, Be₄ at 0.7 Å, S₄ at 2.8 Å and Y₂SiO₅ ending in O₄, Y₂ at 0.4 Å, Si₂O₂ at 1.0 Å, Y₂O₂ at 1.7 Å, which ranks 1.36 J/m² behind: valence offset −0.91 eV, conduction offset +1.57 eV, dipole −0.47 eV and work of separation 0.64 J/m², with a bare ionisation energy of 7.97 eV for BeS, a bare ionisation energy of 8.41 eV for Y₂SiO₅ and O–Be nearest across (its joined cell's furthest atom, of O, moved 1.18 Å; less sure, for a field in a slab and states deep in a bare slab's gap)"], "bonding": "shortest distance across 1.55 Å (O–Be, the film's atom first); contacts within 1.17 times their covalent radii and 0.7 Å of both atoms' shortest: O–Be 4.9 per nm² at 1.55–1.57 Å, Y–S 7.3 per nm² at 2.69–3.21 Å", "structure": {"cell_A": [[6.88, 0.0, 0.0], [0.0, 11.916, 0.0], [0.0, 0.0, 56.0]], "symbols": "Be Be Be S S S S Be Be Be Be S S S S Be Be Be Be S S S S Be Be Be Be S S S S Be Be Be Be S S S S Be Be Be Be S S S S Be Be Be Be S S S S Be Be Be Be S S S S Be Be Be Be S S S S Be Be Be Be S S S S Be Be Be Be S S S S Be Be Be Be S S S S Be Be Be Be S S S S Be Be Be Be S S S S Be Be Be Be S S S S Be Be Be Be S S S S Be O O O O Y Y Si Si O O Y Y O O O O O O O O Y Y O O Si Si Y Y O O O O O O O O Y Y Si Si O O Y Y O O O O O O O O Y Y O O Si Si Y Y O O O O O O O O Y Y Si Si O O Y Y O O O O O O O O Y Y O O Si Si Y Y O O O O O O O O Y Y Si Si O O Y Y O O O O O O O O Y Y O O Si Si Y Y O O O O", "substrate_atoms": 128, "positions_from_the_learned_potential_A": [[0.1, 3.92, 7.04], [1.72, 1.1, 7.05], [3.35, 3.92, 7.05], [3.5, 1.95, 7.13], [1.72, 5.04, 7.13], [6.82, 1.95, 7.13], [5.16, 4.97, 7.15], [1.72, 4.96, 9.23], [3.45, 1.98, 9.23], [5.16, 4.96, 9.32], [6.88, 1.98, 9.23], [5.16, 2.97, 9.97], [3.44, 5.96, 9.97], [1.72, 2.98, 9.97], [0.01, 5.96, 9.97], [0.0, -0.0, 12.06], [5.16, 2.98, 12.06], [3.44, -0.0, 12.06], [1.72, 2.98, 12.06], [0.0, 3.97, 12.77], [1.72, 0.99, 12.77], [3.44, 3.97, 12.77], [5.16, 0.99, 12.77], [1.72, 0.99, 14.87], [0.0, 3.97, 14.87], [5.16, 0.99, 14.87], [3.44, 3.97, 14.87], [1.72, 4.96, 15.58], [3.44, 1.99, 15.58], [5.16, 4.96, 15.58], [0.0, 1.99, 15.58], [3.44, 1.99, 17.68], [1.72, 4.96, 17.68], [0.0, 1.99, 17.68], [5.16, 4.96, 17.68], [0.0, -0.0, 18.38], [5.16, 2.98, 18.38], [3.44, -0.0, 18.38], [1.72, 2.98, 18.38], [5.16, 2.98, 20.49], [3.44, 5.96, 20.49], [1.72, 2.98, 20.49], [6.88, 5.96, 20.49], [1.72, 0.99, 21.19], [0.0, 3.97, 21.19], [5.16, 0.99, 21.19], [3.44, 3.97, 21.19], [6.86, 3.98, 23.28], [1.72, 0.99, 23.33], [3.44, 3.98, 23.29], [5.15, 1.01, 23.29], [3.43, 2.01, 24.02], [1.7, 4.97, 23.91], [6.86, 2.0, 24.0], [5.15, 4.95, 24.02], [1.69, 5.0, 25.98], [3.46, 1.97, 26.15], [5.07, 4.94, 26.16], [6.86, 2.0, 26.1], [5.15, 2.95, 27.02], [3.35, 5.93, 26.74], [1.69, 3.05, 26.78], [6.84, 5.95, 26.72], [1.04, 3.28, 28.74], [3.54, 9.88, 7.04], [5.16, 7.06, 7.05], [6.79, 9.88, 7.05], [0.06, 7.91, 7.13], [5.16, 11.0, 7.13], [3.38, 7.91, 7.13], [1.72, 10.92, 7.15], [5.16, 10.92, 9.23], [0.01, 7.94, 9.23], [1.72, 10.92, 9.32], [3.44, 7.94, 9.23], [1.72, 8.93, 9.97], [6.88, 0.0, 9.97], [5.16, 8.93, 9.97], [3.45, 11.92, 9.97], [3.44, 5.96, 12.06], [1.72, 8.94, 12.06], [0.0, 5.96, 12.06], [5.16, 8.94, 12.06], [3.44, 9.93, 12.77], [5.16, 6.95, 12.77], [6.88, 9.93, 12.77], [1.72, 6.95, 12.77], [5.16, 6.95, 14.87], [3.44, 9.93, 14.87], [1.72, 6.95, 14.87], [6.88, 9.93, 14.87], [5.16, 10.92, 15.58], [0.0, 7.94, 15.58], [1.72, 10.92, 15.58], [3.44, 7.94, 15.58], [6.88, 7.94, 17.68], [5.16, 10.92, 17.68], [3.44, 7.94, 17.68], [1.72, 10.92, 17.68], [3.44, 5.96, 18.38], [1.72, 8.94, 18.38], [0.0, 5.96, 18.38], [5.16, 8.94, 18.38], [1.72, 8.94, 20.49], [0.0, 11.92, 20.49], [5.16, 8.94, 20.49], [3.44, 11.92, 20.49], [5.16, 6.95, 21.19], [3.44, 9.93, 21.19], [1.72, 6.95, 21.19], [6.88, 9.93, 21.19], [3.44, 9.93, 23.29], [5.15, 6.95, 23.32], [0.03, 9.94, 23.28], [1.73, 6.96, 23.29], [0.01, 7.96, 23.99], [5.18, 10.93, 23.9], [3.43, 7.96, 24.02], [1.73, 10.91, 24.04], [5.2, 10.96, 25.95], [0.02, 7.96, 26.08], [1.78, 10.9, 26.19], [3.4, 7.91, 26.15], [1.72, 8.9, 27.04], [0.02, 11.91, 26.75], [5.17, 9.01, 26.73], [3.54, 11.9, 26.72], [5.63, 9.24, 28.72], [0.94, 4.47, 48.95], [5.72, 10.42, 48.96], [3.08, 11.22, 48.52], [3.59, 5.28, 48.53], [5.81, 5.04, 48.39], [0.85, 10.99, 48.39], [4.53, 10.69, 47.92], [2.14, 4.74, 47.92], [0.93, 1.04, 47.79], [5.74, 7.0, 47.79], [3.55, 7.31, 47.2], [3.11, 1.35, 47.2], [4.93, 0.02, 46.93], [1.74, 5.97, 46.92], [4.18, 9.42, 46.94], [2.5, 3.47, 46.95], [6.08, 4.83, 46.25], [0.58, 10.79, 46.25], [5.02, 2.45, 46.14], [1.65, 8.41, 46.15], [6.82, 6.93, 45.86], [6.73, 0.97, 45.86], [2.2, 1.27, 45.28], [4.47, 7.23, 45.28], [5.6, 3.67, 45.25], [1.07, 9.63, 45.26], [4.31, 9.39, 44.66], [2.36, 3.43, 44.66], [0.05, 3.11, 44.48], [6.62, 9.06, 44.48], [2.18, 10.1, 44.19], [4.49, 4.14, 44.18], [4.59, 11.44, 43.88], [2.08, 5.48, 43.88], [6.53, 6.48, 43.47], [0.14, 0.52, 43.47], [2.45, 0.27, 43.37], [4.22, 6.23, 43.37], [1.01, 5.91, 42.74], [5.66, 11.87, 42.74], [4.41, 8.34, 42.65], [2.26, 2.38, 42.65], [6.82, 2.63, 42.14], [6.73, 8.6, 42.14], [1.63, 7.18, 41.95], [5.04, 1.22, 41.95], [0.61, 4.74, 41.71], [6.05, 10.7, 41.71], [2.62, 0.02, 41.12], [4.05, 5.98, 41.12], [1.6, 9.5, 40.88], [5.07, 3.55, 40.89], [3.29, 2.12, 40.69], [3.38, 8.08, 40.69], [5.7, 8.34, 40.18], [0.97, 2.38, 40.18], [2.22, 10.76, 40.09], [4.45, 4.81, 40.09], [0.78, 4.49, 39.46], [5.89, 10.45, 39.46], [3.58, 10.19, 39.36], [3.09, 4.24, 39.36], [5.53, 5.23, 38.96], [1.14, 11.18, 38.96], [1.14, 6.56, 38.75], [5.53, 0.6, 38.75], [3.09, 1.59, 38.35], [3.58, 7.55, 38.34], [5.89, 7.3, 38.25], [0.78, 1.34, 38.25], [4.45, 1.02, 37.61], [2.22, 6.98, 37.61], [0.97, 3.45, 37.52], [5.7, 9.41, 37.52], [3.38, 9.66, 37.01], [3.29, 3.71, 37.01], [5.07, 2.28, 36.82], [1.6, 8.24, 36.82], [4.05, 11.77, 36.58], [2.61, 5.81, 36.58], [6.06, 7.04, 35.99], [0.61, 1.09, 36.0], [5.04, 4.61, 35.76], [1.63, 10.57, 35.76], [6.73, 9.15, 35.56], [6.82, 3.19, 35.56], [2.26, 3.45, 35.05], [4.41, 9.4, 35.05], [5.66, 5.87, 34.96], [1.01, 11.83, 34.97], [4.28, 11.62, 34.36], [2.4, 5.65, 34.36], [0.1, 5.29, 34.16], [6.58, 11.26, 34.16], [2.17, 0.4, 33.94], [4.51, 6.35, 33.93], [4.59, 1.76, 33.45], [2.08, 7.72, 33.46], [6.52, 8.59, 33.06], [0.15, 2.61, 33.02], [2.43, 2.43, 33.16], [4.23, 8.39, 33.17], [1.0, 8.05, 32.28], [5.66, 2.09, 32.26], [4.32, 10.59, 32.43], [2.34, 4.62, 32.42], [0.1, 4.76, 31.75], [6.55, 10.73, 31.75], [1.43, 9.32, 31.36], [5.23, 3.37, 31.36], [0.84, 6.8, 31.28], [5.79, 0.84, 31.25], [2.59, 2.45, 30.96], [4.12, 8.42, 30.99], [1.47, 11.88, 31.05], [5.19, 5.91, 31.01], [3.43, 4.48, 30.56], [3.23, 10.44, 30.58], [5.48, 10.49, 29.62], [1.18, 4.54, 29.63], [1.98, 1.2, 30.14], [4.67, 7.17, 30.15], [1.19, 6.75, 28.98], [5.45, 0.76, 28.93], [3.31, 0.52, 29.5], [3.31, 6.52, 29.54], [5.91, 7.79, 29.26], [0.74, 1.84, 29.28]], "relaxed_positions_A": [[0.1, 3.92, 7.04], [1.72, 1.1, 7.05], [3.35, 3.92, 7.05], [3.5, 1.95, 7.13], [1.72, 5.04, 7.13], [6.82, 1.95, 7.13], [5.16, 4.97, 7.15], [1.72, 4.96, 9.23], [3.45, 1.98, 9.23], [5.16, 4.96, 9.32], [6.88, 1.98, 9.23], [5.16, 2.97, 9.97], [3.44, 5.96, 9.97], [1.72, 2.98, 9.97], [0.01, 5.96, 9.97], [0.0, 0.0, 12.06], [5.16, 2.98, 12.06], [3.44, 0.0, 12.06], [1.72, 2.98, 12.06], [0.0, 3.97, 12.77], [1.72, 0.99, 12.77], [3.44, 3.97, 12.77], [5.16, 0.99, 12.77], [1.72, 0.99, 14.87], [0.0, 3.97, 14.87], [5.16, 0.99, 14.87], [3.44, 3.97, 14.87], [1.72, 4.96, 15.58], [3.44, 1.99, 15.58], [5.16, 4.96, 15.58], [0.0, 1.99, 15.58], [3.44, 1.99, 17.68], [1.72, 4.96, 17.68], [0.0, 1.99, 17.68], [5.16, 4.96, 17.68], [0.0, 0.0, 18.38], [5.16, 2.98, 18.38], [3.44, 0.0, 18.38], [1.72, 2.98, 18.38], [5.16, 2.98, 20.49], [3.44, 5.96, 20.49], [1.72, 2.98, 20.49], [6.88, 5.96, 20.49], [1.72, 0.99, 21.19], [0.0, 3.97, 21.19], [5.16, 0.99, 21.19], [3.44, 3.97, 21.19], [6.86, 3.97, 23.29], [1.72, 0.99, 23.32], [3.43, 3.97, 23.29], [5.15, 1.01, 23.29], [3.44, 2.0, 24.03], [1.7, 4.96, 23.92], [6.87, 2.0, 24.0], [5.15, 4.95, 24.02], [1.7, 5.0, 25.99], [3.47, 1.96, 26.15], [5.08, 4.94, 26.16], [6.87, 1.99, 26.1], [5.16, 2.95, 27.03], [3.36, 5.93, 26.76], [1.7, 3.05, 26.79], [6.83, 5.95, 26.74], [1.03, 3.29, 28.75], [3.54, 9.88, 7.04], [5.16, 7.06, 7.05], [6.79, 9.88, 7.05], [0.06, 7.91, 7.13], [5.16, 11.0, 7.13], [3.38, 7.91, 7.13], [1.72, 10.92, 7.15], [5.16, 10.92, 9.23], [0.01, 7.94, 9.23], [1.72, 10.92, 9.32], [3.44, 7.94, 9.23], [1.72, 8.93, 9.97], [6.88, 0.0, 9.97], [5.16, 8.93, 9.97], [3.45, 11.92, 9.97], [3.44, 5.96, 12.06], [1.72, 8.94, 12.06], [0.0, 5.96, 12.06], [5.16, 8.94, 12.06], [3.44, 9.93, 12.77], [5.16, 6.95, 12.77], [6.88, 9.93, 12.77], [1.72, 6.95, 12.77], [5.16, 6.95, 14.87], [3.44, 9.93, 14.87], [1.72, 6.95, 14.87], [6.88, 9.93, 14.87], [5.16, 10.92, 15.58], [0.0, 7.94, 15.58], [1.72, 10.92, 15.58], [3.44, 7.94, 15.58], [6.88, 7.94, 17.68], [5.16, 10.92, 17.68], [3.44, 7.94, 17.68], [1.72, 10.92, 17.68], [3.44, 5.96, 18.38], [1.72, 8.94, 18.38], [0.0, 5.96, 18.38], [5.16, 8.94, 18.38], [1.72, 8.94, 20.49], [0.0, 11.92, 20.49], [5.16, 8.94, 20.49], [3.44, 11.92, 20.49], [5.16, 6.95, 21.19], [3.44, 9.93, 21.19], [1.72, 6.95, 21.19], [6.88, 9.93, 21.19], [3.44, 9.93, 23.29], [5.15, 6.94, 23.32], [0.02, 9.93, 23.28], [1.73, 6.96, 23.29], [0.01, 7.96, 24.0], [5.18, 10.93, 23.91], [3.43, 7.96, 24.03], [1.73, 10.9, 24.04], [5.19, 10.96, 25.96], [0.0, 7.95, 26.09], [1.79, 10.89, 26.18], [3.4, 7.91, 26.15], [1.71, 8.9, 27.04], [0.03, 11.9, 26.77], [5.17, 9.01, 26.75], [3.53, 11.89, 26.74], [5.66, 9.24, 28.74], [0.94, 4.45, 48.96], [5.72, 10.41, 48.97], [3.08, 11.21, 48.53], [3.59, 5.26, 48.54], [5.81, 5.02, 48.41], [0.85, 10.98, 48.4], [4.52, 10.68, 47.93], [2.14, 4.72, 47.93], [0.93, 1.03, 47.8], [5.74, 6.99, 47.8], [3.55, 7.3, 47.21], [3.11, 1.34, 47.21], [4.93, 0.01, 46.94], [1.74, 5.96, 46.93], [4.18, 9.41, 46.96], [2.5, 3.46, 46.96], [6.08, 4.82, 46.26], [0.57, 10.78, 46.26], [5.01, 2.44, 46.15], [1.65, 8.4, 46.16], [6.82, 6.91, 45.87], [6.73, 0.96, 45.87], [2.2, 1.26, 45.3], [4.46, 7.21, 45.29], [5.6, 3.66, 45.26], [1.06, 9.62, 45.27], [4.31, 9.37, 44.67], [2.36, 3.42, 44.67], [0.05, 3.09, 44.49], [6.62, 9.05, 44.49], [2.18, 10.09, 44.2], [4.49, 4.13, 44.2], [4.59, 11.43, 43.89], [2.07, 5.47, 43.89], [6.53, 6.47, 43.49], [0.14, 0.51, 43.48], [2.45, 0.26, 43.39], [4.22, 6.22, 43.38], [1.01, 5.9, 42.75], [5.66, 11.86, 42.75], [4.41, 8.33, 42.66], [2.26, 2.37, 42.66], [6.82, 2.62, 42.15], [6.73, 8.58, 42.15], [1.63, 7.16, 41.96], [5.04, 1.2, 41.96], [0.61, 4.73, 41.72], [6.05, 10.69, 41.72], [2.62, 0.01, 41.13], [4.05, 5.96, 41.13], [1.6, 9.49, 40.89], [5.07, 3.53, 40.9], [3.29, 2.11, 40.7], [3.38, 8.07, 40.7], [5.7, 8.32, 40.19], [0.97, 2.37, 40.19], [2.22, 10.75, 40.1], [4.45, 4.8, 40.1], [0.78, 4.48, 39.47], [5.89, 10.44, 39.47], [3.58, 10.18, 39.37], [3.09, 4.22, 39.37], [5.53, 5.21, 38.97], [1.14, 11.17, 38.97], [1.14, 6.55, 38.76], [5.53, 0.59, 38.76], [3.09, 1.58, 38.36], [3.58, 7.54, 38.36], [5.89, 7.28, 38.26], [0.78, 1.33, 38.26], [4.45, 1.01, 37.62], [2.22, 6.97, 37.62], [0.97, 3.44, 37.53], [5.7, 9.4, 37.53], [3.38, 9.65, 37.02], [3.29, 3.69, 37.02], [5.07, 2.27, 36.83], [1.6, 8.23, 36.83], [4.05, 11.76, 36.59], [2.61, 5.8, 36.59], [6.06, 7.03, 36.0], [0.61, 1.07, 36.01], [5.04, 4.6, 35.77], [1.63, 10.56, 35.77], [6.73, 9.14, 35.57], [6.82, 3.18, 35.57], [2.26, 3.43, 35.07], [4.41, 9.39, 35.06], [5.66, 5.86, 34.97], [1.01, 11.82, 34.98], [4.27, 11.6, 34.37], [2.4, 5.64, 34.36], [0.1, 5.29, 34.18], [6.57, 11.25, 34.18], [2.17, 0.39, 33.96], [4.5, 6.35, 33.95], [4.58, 1.75, 33.48], [2.09, 7.71, 33.49], [6.53, 8.57, 33.08], [0.14, 2.6, 33.06], [2.43, 2.42, 33.16], [4.24, 8.38, 33.17], [1.01, 8.05, 32.3], [5.65, 2.08, 32.29], [4.33, 10.58, 32.46], [2.34, 4.62, 32.45], [0.11, 4.76, 31.76], [6.55, 10.73, 31.75], [1.44, 9.33, 31.4], [5.22, 3.38, 31.4], [0.87, 6.8, 31.3], [5.78, 0.84, 31.27], [2.57, 2.47, 30.98], [4.12, 8.44, 30.99], [1.47, 11.9, 31.07], [5.2, 5.93, 31.06], [3.44, 4.51, 30.59], [3.23, 10.47, 30.6], [5.51, 10.5, 29.64], [1.16, 4.55, 29.65], [1.98, 1.22, 30.15], [4.68, 7.18, 30.16], [1.2, 6.74, 28.99], [5.47, 0.76, 28.95], [3.33, 0.55, 29.53], [3.32, 6.53, 29.56], [5.93, 7.79, 29.29], [0.74, 1.84, 29.29]], "largest_force_eV_per_A": 0.079}, "notes_on_the_results": {"warnings": ["BeS's bare levels, and so the dipole, are those of its partly filled plane, and may be far from a real surface's. So may the line-up, where the crystals hardly bond.", "Alone, the slab of BeS has rearranged, moving an atom of Be by 2.6 Å. Its bare levels are that slab's, and the work is measured against it."]}, "run_times": ["structure search with the learned potential PET-MAD and D3 (256 atoms): 1,370 s on 16 vCPUs (AMD EPYC).", "r²SCAN+rVV10 potentials and edges of a bulk crystal in our DFT code, 2 runs (2 to 32 atoms): 4 to 22 s each on 16 vCPUs (AMD EPYC, Intel Xeon).", "HSE06 band edges of a bulk crystal in our DFT code (2 atoms): 6 s on 16 vCPUs (AMD EPYC).", "HSE06 band edges of a bulk crystal in our DFT code (32 atoms): 7 s on 60 vCPUs (AMD EPYC).", "r²SCAN+rVV10 relaxation of a slab in our DFT code, 7 runs (128 to 256 atoms): 46 to 616 s each on 16 vCPUs (AMD EPYC, Intel Xeon).", "r²SCAN+rVV10 single point of a slab in our DFT code, 7 runs (128 to 256 atoms): 46 to 303 s each on 16 vCPUs (AMD EPYC, Intel Xeon)."]}